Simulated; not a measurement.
{"series": "Substitutional Mo at the 1/2⟨111⟩ screw dislocation in bcc elements", "what_changes": "the host", "about": "These values are gathered from the members' own records, and the series may have further members that aren't given here. A pair of members is compared in the methods that have both. The methods disagree on it if two put it in opposite orders, each by more than any stated margin, and it's otherwise too close to tell if one is within that margin. Signs are counted likewise. A percentage is null where the mean size is within the margin. Agreement between methods doesn't show that they're right.", "quantities": [{"quantity": "the binding energy at the best place found, in eV (positive for attraction)", "methods_and_checks": ["Plane-wave PAW DFT, on periodic arrays of dislocations 1 to 4 nm apart. PBEsol relaxed the structures, or RPBE those of Fe, Co and Ni, and the other methods are single points. This kind of calculation narrowly missed its check against measurements. r²SCAN gave 9 of 13 bindings within a factor of 1.5 (median error 18%), while H in Al, N in Fe, O in Ta and Ag in Al were 36 to 70% too weak. Differences between like cases had 13 of 16 signs right, but a median error of 53%, where 50% was allowed. That covers only the hosts Al, Fe, Ni, Cu, Ag, Ta and W."], "members": [{"member": "Nb", "note": "Its record lists doubts.", "PBEsol": -0.01, "r²SCAN": -0.01, "RPBE": -0.01}, {"member": "Ta", "note": "Its record lists doubts.", "PBEsol": 0.0, "r²SCAN": 0.0, "RPBE": 0.0}, {"member": "W", "PBEsol": 0.05, "r²SCAN": 0.05, "RPBE": 0.05}], "agreement": {"margin": 0.03, "all methods": {"on_each_member's_sign": {"agree": 1, "disagree": 0, "too_close_to_tell": 2}, "on_each_pair's_order": {"agree": 2, "disagree": 0, "too_close_to_tell": 1}}, "r²SCAN against PBEsol": {"on_each_member's_sign": {"agree": 1, "disagree": 0, "too_close_to_tell": 2}, "on_each_pair's_order": {"agree": 2, "disagree": 0, "too_close_to_tell": 1}, "mean_difference": 0.0, "mean_absolute_difference_as_percent_of_the_mean_size": null, "mean_absolute_difference_in_changes_between_members_as_percent_of_their_mean_size": 0.0}, "RPBE against PBEsol": {"on_each_member's_sign": {"agree": 1, "disagree": 0, "too_close_to_tell": 2}, "on_each_pair's_order": {"agree": 2, "disagree": 0, "too_close_to_tell": 1}, "mean_difference": 0.0, "mean_absolute_difference_as_percent_of_the_mean_size": null, "mean_absolute_difference_in_changes_between_members_as_percent_of_their_mean_size": 0.0}}}]}